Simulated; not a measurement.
{"series": "Reactions of HfI4 in the gas: exchange at Hf–I", "what_changes": "the other molecule", "about": "These values are gathered from the members' own records, and the series may have further members that aren't given here. A pair of members is compared in the methods that have both. The methods disagree on it if two put it in opposite orders, each by more than any stated margin, and it's otherwise too close to tell if one is within that margin. Signs are counted likewise. A percentage is null where the mean size is within the margin. Agreement between methods doesn't show that they're right.", "quantities": [{"quantity": "the reaction's enthalpy at 298 K, in kJ/mol", "methods_and_checks": ["Single points in def2-TZVPD in PySCF, on ωB97X-D3(BJ) structures (or in a few cases ωB97X-V's) that the learned potential OrbMol-v2 proposed, with harmonic thermal terms. Each is one reaction of free molecules in the gas, which was listed by rule, and the pair may react faster in another way. Against measurements on small molecules, ωB97M-V missed three of our five marks. Its reaction enthalpies are off by 7 kJ/mol on average (8%) in 27 cases with no transition metal, which passed, and by 20 (24%) in 14 with one, which missed. Its 16 rates of abstraction are off threefold on average, which passed. Its 12 other rates are off twentyfold, and their changes between like cases by 106%, which missed. The worst are its only two of transition metals: Ti(NMe2)4 with NH3 is ten million times too slow, for no known reason, and Fe(CO)4 with H2, which changes spin, 20,000 times too fast. Its 20 activation energies are off by 7 kJ/mol (42%), which missed. In that order CCSD(T), which lacks that Ti case, is off by 6%, 16%, elevenfold, eightfold and 21%. Four more cases have no calculated rate. Nearly all the rates are of silanes and germanes, and none is of Mo, W, Ru, Rh or Ir, nor of an exchange between centres, a silylation, an addition to an oxo or a transfer of O."], "members": [{"member": "HfI4 + (CH3)2NNH2 → Hf(CH3N(CH3)NH)I3 + HI", "ωB97M-V": -15.7, "PW6B95-D3(BJ)": -2.8, "PBE0-D3(BJ)": -1.4, "r²SCAN-D4": -3.5}, {"member": "HfI4 + (CH3)3CNH2 → Hf((CH3)3CNH)I3 + HI", "ωB97M-V": 36.9, "PW6B95-D3(BJ)": 47.3, "PBE0-D3(BJ)": 46.5, "r²SCAN-D4": 45.4}, {"member": "HfI4 + Al(C2H5)3 → Hf(C2H5)I3 + Al(C2H5)2I", "ωB97M-V": 1.4, "PW6B95-D3(BJ)": 6.5, "PBE0-D3(BJ)": 4.9, "r²SCAN-D4": 6.1}, {"member": "HfI4 + Al(CH3)2Cl → HfClI3 + Al(CH3)2I", "ωB97M-V": -3.9, "PW6B95-D3(BJ)": 0.0, "PBE0-D3(BJ)": -2.9, "r²SCAN-D4": -3.6}, {"member": "HfI4 + Al(CH3)3 → Hf(CH3)I3 + Al(CH3)2I", "note": "Its own record has doubts.", "ωB97M-V": 8.9, "PW6B95-D3(BJ)": 17.6, "PBE0-D3(BJ)": 12.9, "r²SCAN-D4": 11.6}, {"member": "HfI4 + Al(N(CH3)2)3 → Hf(N(CH3)2)I3 + Al(N(CH3)2)2I", "note": "Its own record has doubts.", "ωB97M-V": -30.6, "PW6B95-D3(BJ)": -24.1, "PBE0-D3(BJ)": -29.7, "r²SCAN-D4": -26.4}, {"member": "HfI4 + AlCl3 → HfClI3 + AlCl2I", "ωB97M-V": -5.0, "PW6B95-D3(BJ)": -2.1, "PBE0-D3(BJ)": -4.3, "r²SCAN-D4": -4.4}, {"member": "HfI4 + AlH(CH3)2 → HfHI3 + Al(CH3)2I", "ωB97M-V": 24.2, "PW6B95-D3(BJ)": 34.2, "PBE0-D3(BJ)": 30.4, "r²SCAN-D4": 29.9}, {"member": "HfI4 + AlH3 → HfHI3 + AlH2I", "ωB97M-V": 33.8, "PW6B95-D3(BJ)": 43.0, "PBE0-D3(BJ)": 39.7, "r²SCAN-D4": 38.3}, {"member": "HfI4 + BCl3 → HfClI3 + BCl2I", "ωB97M-V": 11.8, "PW6B95-D3(BJ)": 15.0, "PBE0-D3(BJ)": 13.6, "r²SCAN-D4": 10.5}, {"member": "HfI4 + BH3 → HfHI3 + BH2I", "ωB97M-V": 111.9, "PW6B95-D3(BJ)": 118.8, "PBE0-D3(BJ)": 114.7, "r²SCAN-D4": 114.0}, {"member": "HfI4 + CH3C(O)OH → Hf(CH3C(O)O)I3 + HI", "ωB97M-V": -34.1, "PW6B95-D3(BJ)": -21.1, "PBE0-D3(BJ)": -17.1, "r²SCAN-D4": -28.2}, {"member": "HfI4 + CH3CH(CH3)OH → Hf(CH3CH(CH3)O)I3 + HI", "ωB97M-V": -37.5, "PW6B95-D3(BJ)": -25.1, "PBE0-D3(BJ)": -23.9, "r²SCAN-D4": -31.8}, {"member": "HfI4 + CH3CH2OH → Hf(CH3CH2O)I3 + HI", "ωB97M-V": -34.3, "PW6B95-D3(BJ)": -22.3, "PBE0-D3(BJ)": -20.6, "r²SCAN-D4": -29.4}, {"member": "HfI4 + CH3OH → Hf(CH3O)I3 + HI", "ωB97M-V": -31.3, "PW6B95-D3(BJ)": -19.4, "PBE0-D3(BJ)": -17.3, "r²SCAN-D4": -27.0}, {"member": "HfI4 + CH3SH → Hf(CH3S)I3 + HI", "ωB97M-V": 44.1, "PW6B95-D3(BJ)": 45.9, "PBE0-D3(BJ)": 46.1, "r²SCAN-D4": 45.2}, {"member": "HfI4 + Ga(CH3)3 → Hf(CH3)I3 + Ga(CH3)2I", "ωB97M-V": 10.9, "PW6B95-D3(BJ)": 17.8, "PBE0-D3(BJ)": 14.2, "r²SCAN-D4": 12.0}, {"member": "HfI4 + GeH4 → HfHI3 + GeH3I", "ωB97M-V": 108.9, "PW6B95-D3(BJ)": 118.1, "PBE0-D3(BJ)": 115.6, "r²SCAN-D4": 117.9}, {"member": "HfI4 + H2O2 → Hf(OOH)I3 + HI", "ωB97M-V": -21.1, "PW6B95-D3(BJ)": -8.7, "PBE0-D3(BJ)": -5.1, "r²SCAN-D4": -23.3}, {"member": "HfI4 + HBr → HfBrI3 + HI", "ωB97M-V": -15.9, "PW6B95-D3(BJ)": -12.3, "PBE0-D3(BJ)": -12.0, "r²SCAN-D4": -15.3}, {"member": "HfI4 + HCOOH → Hf(HCOO)I3 + HI", "note": "Its own record has doubts.", "ωB97M-V": -18.9, "PW6B95-D3(BJ)": -6.5, "PBE0-D3(BJ)": -2.0, "r²SCAN-D4": -13.4}, {"member": "HfI4 + HCl → HfClI3 + HI", "ωB97M-V": -18.5, "PW6B95-D3(BJ)": -12.7, "PBE0-D3(BJ)": -12.2, "r²SCAN-D4": -18.0}, {"member": "HfI4 + HN(CH3)2 → Hf(N(CH3)2)I3 + HI", "ωB97M-V": 36.6, "PW6B95-D3(BJ)": 46.6, "PBE0-D3(BJ)": 45.5, "r²SCAN-D4": 41.7}, {"member": "HfI4 + In(CH3)3 → Hf(CH3)I3 + In(CH3)2I", "note": "Its own record has doubts.", "ωB97M-V": -14.5, "PW6B95-D3(BJ)": -8.5, "PBE0-D3(BJ)": -11.8, "r²SCAN-D4": -15.4}, {"member": "HfI4 + N2H4 → Hf(NH2NH)I3 + HI", "ωB97M-V": -8.7, "PW6B95-D3(BJ)": 4.5, "PBE0-D3(BJ)": 4.3, "r²SCAN-D4": -1.5}, {"member": "HfI4 + PH3 → Hf(PH2)I3 + HI", "ωB97M-V": 127.6, "PW6B95-D3(BJ)": 131.4, "PBE0-D3(BJ)": 126.1, "r²SCAN-D4": 127.5}, {"member": "HfI4 + Si2Cl6 → Hf(SiCl3)I3 + SiCl3I", "note": "Its own record has doubts.", "ωB97M-V": 100.1, "PW6B95-D3(BJ)": 99.9, "PBE0-D3(BJ)": 105.7, "r²SCAN-D4": 110.5}, {"member": "HfI4 + Si2H6 → Hf(SiH3)I3 + SiH3I", "ωB97M-V": 107.4, "PW6B95-D3(BJ)": 113.3, "PBE0-D3(BJ)": 111.7, "r²SCAN-D4": 114.9}, {"member": "HfI4 + Si2H6 → HfHI3 + SiH3SiH2I", "ωB97M-V": 105.0, "PW6B95-D3(BJ)": 114.6, "PBE0-D3(BJ)": 110.8, "r²SCAN-D4": 113.5}, {"member": "HfI4 + SiCl4 → HfClI3 + SiCl3I", "ωB97M-V": 3.5, "PW6B95-D3(BJ)": 5.3, "PBE0-D3(BJ)": 3.4, "r²SCAN-D4": 3.4}, {"member": "HfI4 + SiH(CH3)3 → HfHI3 + SiI(CH3)3", "ωB97M-V": 83.8, "PW6B95-D3(BJ)": 96.0, "PBE0-D3(BJ)": 90.7, "r²SCAN-D4": 93.0}, {"member": "HfI4 + SiH2Cl2 → Hf(SiHCl2)I3 + HI", "note": "Its own record has doubts.", "ωB97M-V": 174.0, "PW6B95-D3(BJ)": 171.5, "PBE0-D3(BJ)": 170.6, "r²SCAN-D4": 179.8}, {"member": "HfI4 + SiH2Cl2 → HfClI3 + SiH2ClI", "ωB97M-V": 0.4, "PW6B95-D3(BJ)": 3.1, "PBE0-D3(BJ)": 0.5, "r²SCAN-D4": -0.6}, {"member": "HfI4 + SiH2Cl2 → HfHI3 + SiHCl2I", "ωB97M-V": 108.9, "PW6B95-D3(BJ)": 118.4, "PBE0-D3(BJ)": 114.6, "r²SCAN-D4": 115.8}, {"member": "HfI4 + SiH3N(CH3)2 → Hf(N(CH3)2)I3 + SiH3I", "ωB97M-V": 10.6, "PW6B95-D3(BJ)": 15.7, "PBE0-D3(BJ)": 11.2, "r²SCAN-D4": 11.5}, {"member": "HfI4 + SiH4 → Hf(SiH3)I3 + HI", "ωB97M-V": 186.6, "PW6B95-D3(BJ)": 189.0, "PBE0-D3(BJ)": 181.8, "r²SCAN-D4": 188.3}, {"member": "HfI4 + SiHCl3 → Hf(SiCl3)I3 + HI", "note": "Its own record has doubts.", "ωB97M-V": 173.2, "PW6B95-D3(BJ)": 169.1, "PBE0-D3(BJ)": 169.0, "r²SCAN-D4": 178.4}, {"member": "HfI4 + TiCl4 → HfClI3 + TiCl3I", "note": "Its own record has doubts.", "ωB97M-V": -4.0, "PW6B95-D3(BJ)": -5.0, "PBE0-D3(BJ)": -4.7, "r²SCAN-D4": -7.2}, {"member": "HfI4 + Zn(C2H5)2 → Hf(C2H5)I3 + Zn(C2H5)I", "ωB97M-V": -14.7, "PW6B95-D3(BJ)": -9.3, "PBE0-D3(BJ)": -10.0, "r²SCAN-D4": -7.7}], "agreement": {"margin": 4.0, "all methods": {"on_each_member's_sign": {"agree": 30, "disagree": 1, "too_close_to_tell": 8}, "on_each_pair's_order": {"agree": 654, "disagree": 9, "too_close_to_tell": 78}}, "PW6B95-D3(BJ) against ωB97M-V": {"on_each_member's_sign": {"agree": 31, "disagree": 1, "too_close_to_tell": 7}, "on_each_pair's_order": {"agree": 671, "disagree": 2, "too_close_to_tell": 68}, "mean_difference": 6.69, "mean_absolute_difference_as_percent_of_the_mean_size": 14.4, "mean_absolute_difference_in_changes_between_members_as_percent_of_their_mean_size": 7.6}, "PBE0-D3(BJ) against ωB97M-V": {"on_each_member's_sign": {"agree": 31, "disagree": 1, "too_close_to_tell": 7}, "on_each_pair's_order": {"agree": 665, "disagree": 8, "too_close_to_tell": 68}, "mean_difference": 5.33, "mean_absolute_difference_as_percent_of_the_mean_size": 12.4, "mean_absolute_difference_in_changes_between_members_as_percent_of_their_mean_size": 9.5}, "r²SCAN-D4 against ωB97M-V": {"on_each_member's_sign": {"agree": 32, "disagree": 0, "too_close_to_tell": 7}, "on_each_pair's_order": {"agree": 672, "disagree": 1, "too_close_to_tell": 68}, "mean_difference": 3.86, "mean_absolute_difference_as_percent_of_the_mean_size": 8.8, "mean_absolute_difference_in_changes_between_members_as_percent_of_their_mean_size": 6.2}}}, {"quantity": "the enthalpy of the fastest path's highest saddle over the free reactants at 298 K, in kJ/mol", "methods_and_checks": ["Single points in def2-TZVPD in PySCF, on ωB97X-D3(BJ) structures (or in a few cases ωB97X-V's) that the learned potential OrbMol-v2 proposed, with harmonic thermal terms. Each is one reaction of free molecules in the gas, which was listed by rule, and the pair may react faster in another way. Against measurements on small molecules, ωB97M-V missed three of our five marks. Its reaction enthalpies are off by 7 kJ/mol on average (8%) in 27 cases with no transition metal, which passed, and by 20 (24%) in 14 with one, which missed. Its 16 rates of abstraction are off threefold on average, which passed. Its 12 other rates are off twentyfold, and their changes between like cases by 106%, which missed. The worst are its only two of transition metals: Ti(NMe2)4 with NH3 is ten million times too slow, for no known reason, and Fe(CO)4 with H2, which changes spin, 20,000 times too fast. Its 20 activation energies are off by 7 kJ/mol (42%), which missed. In that order CCSD(T), which lacks that Ti case, is off by 6%, 16%, elevenfold, eightfold and 21%. Four more cases have no calculated rate. Nearly all the rates are of silanes and germanes, and none is of Mo, W, Ru, Rh or Ir, nor of an exchange between centres, a silylation, an addition to an oxo or a transfer of O."], "members": [{"member": "HfI4 + (CH3)2NNH2 → Hf(CH3N(CH3)NH)I3 + HI", "ωB97M-V": -0.9, "PW6B95-D3(BJ)": 4.1, "PBE0-D3(BJ)": -6.0, "r²SCAN-D4": -1.0}, {"member": "HfI4 + (CH3)3CNH2 → Hf((CH3)3CNH)I3 + HI", "ωB97M-V": 48.3, "PW6B95-D3(BJ)": 48.0, "PBE0-D3(BJ)": 45.1, "r²SCAN-D4": 48.4}, {"member": "HfI4 + Al(CH3)3 → Hf(CH3)I3 + Al(CH3)2I", "note": "Its own record has doubts.", "ωB97M-V": -3.2, "PW6B95-D3(BJ)": -2.4, "PBE0-D3(BJ)": 0.4, "r²SCAN-D4": 13.9}, {"member": "HfI4 + BCl3 → HfClI3 + BCl2I", "ωB97M-V": 24.7, "PW6B95-D3(BJ)": 21.6, "PBE0-D3(BJ)": 21.2, "r²SCAN-D4": 31.6}, {"member": "HfI4 + CH3C(O)OH → Hf(CH3C(O)O)I3 + HI", "ωB97M-V": -5.9, "PW6B95-D3(BJ)": -1.4, "PBE0-D3(BJ)": -1.5, "r²SCAN-D4": -9.2}, {"member": "HfI4 + CH3CH(CH3)OH → Hf(CH3CH(CH3)O)I3 + HI", "ωB97M-V": -8.7, "PW6B95-D3(BJ)": -3.6, "PBE0-D3(BJ)": -7.7, "r²SCAN-D4": -11.6}, {"member": "HfI4 + CH3CH2OH → Hf(CH3CH2O)I3 + HI", "ωB97M-V": -5.4, "PW6B95-D3(BJ)": -0.7, "PBE0-D3(BJ)": -4.3, "r²SCAN-D4": -8.9}, {"member": "HfI4 + CH3OH → Hf(CH3O)I3 + HI", "ωB97M-V": 0.0, "PW6B95-D3(BJ)": 4.7, "PBE0-D3(BJ)": 0.9, "r²SCAN-D4": -4.8}, {"member": "HfI4 + CH3SH → Hf(CH3S)I3 + HI", "ωB97M-V": 64.1, "PW6B95-D3(BJ)": 53.5, "PBE0-D3(BJ)": 50.9, "r²SCAN-D4": 57.8}, {"member": "HfI4 + GeH4 → HfHI3 + GeH3I", "ωB97M-V": 122.2, "PW6B95-D3(BJ)": 106.7, "PBE0-D3(BJ)": 108.0, "r²SCAN-D4": 123.0}, {"member": "HfI4 + H2O2 → Hf(OOH)I3 + HI", "ωB97M-V": -1.5, "PW6B95-D3(BJ)": 2.4, "PBE0-D3(BJ)": 2.7, "r²SCAN-D4": -11.9}, {"member": "HfI4 + HBr → HfBrI3 + HI", "ωB97M-V": 28.5, "PW6B95-D3(BJ)": 16.9, "PBE0-D3(BJ)": 9.8, "r²SCAN-D4": 11.2}, {"member": "HfI4 + HCl → HfClI3 + HI", "ωB97M-V": 27.3, "PW6B95-D3(BJ)": 19.8, "PBE0-D3(BJ)": 12.1, "r²SCAN-D4": 10.6}, {"member": "HfI4 + HN(CH3)2 → Hf(N(CH3)2)I3 + HI", "ωB97M-V": 46.4, "PW6B95-D3(BJ)": 48.1, "PBE0-D3(BJ)": 43.0, "r²SCAN-D4": 43.6}, {"member": "HfI4 + In(CH3)3 → Hf(CH3)I3 + In(CH3)2I", "note": "Its own record has doubts.", "ωB97M-V": -20.2, "PW6B95-D3(BJ)": -25.1, "PBE0-D3(BJ)": -19.8, "r²SCAN-D4": -13.8}, {"member": "HfI4 + N2H4 → Hf(NH2NH)I3 + HI", "ωB97M-V": -10.1, "PW6B95-D3(BJ)": -4.0, "PBE0-D3(BJ)": -17.7, "r²SCAN-D4": -24.7}, {"member": "HfI4 + PH3 → Hf(PH2)I3 + HI", "ωB97M-V": 141.3, "PW6B95-D3(BJ)": 129.3, "PBE0-D3(BJ)": 118.5, "r²SCAN-D4": 127.6}, {"member": "HfI4 + Si2Cl6 → Hf(SiCl3)I3 + SiCl3I", "note": "Its own record has doubts.", "ωB97M-V": 180.4, "PW6B95-D3(BJ)": 146.3, "PBE0-D3(BJ)": 169.9, "r²SCAN-D4": 202.6}, {"member": "HfI4 + Si2H6 → Hf(SiH3)I3 + SiH3I", "ωB97M-V": 135.7, "PW6B95-D3(BJ)": 108.6, "PBE0-D3(BJ)": 115.9, "r²SCAN-D4": 140.3}, {"member": "HfI4 + Si2H6 → HfHI3 + SiH3SiH2I", "ωB97M-V": 95.4, "PW6B95-D3(BJ)": 77.3, "PBE0-D3(BJ)": 78.3, "r²SCAN-D4": 95.5}, {"member": "HfI4 + SiCl4 → HfClI3 + SiCl3I", "ωB97M-V": 104.6, "PW6B95-D3(BJ)": 90.4, "PBE0-D3(BJ)": 92.0, "r²SCAN-D4": 107.1}, {"member": "HfI4 + SiH(CH3)3 → HfHI3 + SiI(CH3)3", "ωB97M-V": 90.2, "PW6B95-D3(BJ)": 81.6, "PBE0-D3(BJ)": 79.4, "r²SCAN-D4": 95.7}, {"member": "HfI4 + SiH2Cl2 → Hf(SiHCl2)I3 + HI", "note": "Its own record has doubts.", "ωB97M-V": 174.6, "PW6B95-D3(BJ)": 155.6, "PBE0-D3(BJ)": 158.6, "r²SCAN-D4": 176.4}, {"member": "HfI4 + SiH2Cl2 → HfClI3 + SiH2ClI", "ωB97M-V": 79.0, "PW6B95-D3(BJ)": 68.1, "PBE0-D3(BJ)": 68.4, "r²SCAN-D4": 80.4}, {"member": "HfI4 + SiH2Cl2 → HfHI3 + SiHCl2I", "ωB97M-V": 98.9, "PW6B95-D3(BJ)": 81.2, "PBE0-D3(BJ)": 85.9, "r²SCAN-D4": 101.6}, {"member": "HfI4 + SiH3N(CH3)2 → Hf(N(CH3)2)I3 + SiH3I", "ωB97M-V": 30.3, "PW6B95-D3(BJ)": 25.2, "PBE0-D3(BJ)": 26.6, "r²SCAN-D4": 42.2}, {"member": "HfI4 + SiH4 → Hf(SiH3)I3 + HI", "ωB97M-V": 198.7, "PW6B95-D3(BJ)": 187.7, "PBE0-D3(BJ)": 177.0, "r²SCAN-D4": 191.0}, {"member": "HfI4 + SiHCl3 → Hf(SiCl3)I3 + HI", "note": "Its own record has doubts.", "ωB97M-V": 181.4, "PW6B95-D3(BJ)": 158.5, "PBE0-D3(BJ)": 162.1, "r²SCAN-D4": 179.1}, {"member": "HfI4 + TiCl4 → HfClI3 + TiCl3I", "note": "Its own record has doubts.", "ωB97M-V": -6.0, "PW6B95-D3(BJ)": -15.4, "PBE0-D3(BJ)": -10.0, "r²SCAN-D4": 1.5}], "agreement": {"margin": 4.0, "all methods": {"on_each_member's_sign": {"agree": 20, "disagree": 2, "too_close_to_tell": 7}, "on_each_pair's_order": {"agree": 353, "disagree": 17, "too_close_to_tell": 36}}, "PW6B95-D3(BJ) against ωB97M-V": {"on_each_member's_sign": {"agree": 21, "disagree": 0, "too_close_to_tell": 8}, "on_each_pair's_order": {"agree": 369, "disagree": 3, "too_close_to_tell": 34}, "mean_difference": -7.83, "mean_absolute_difference_as_percent_of_the_mean_size": 15.5, "mean_absolute_difference_in_changes_between_members_as_percent_of_their_mean_size": 15.5}, "PBE0-D3(BJ) against ωB97M-V": {"on_each_member's_sign": {"agree": 24, "disagree": 0, "too_close_to_tell": 5}, "on_each_pair's_order": {"agree": 372, "disagree": 1, "too_close_to_tell": 33}, "mean_difference": -8.63, "mean_absolute_difference_as_percent_of_the_mean_size": 14.6, "mean_absolute_difference_in_changes_between_members_as_percent_of_their_mean_size": 12.5}, "r²SCAN-D4 against ωB97M-V": {"on_each_member's_sign": {"agree": 24, "disagree": 0, "too_close_to_tell": 5}, "on_each_pair's_order": {"agree": 366, "disagree": 5, "too_close_to_tell": 35}, "mean_difference": -0.514, "mean_absolute_difference_as_percent_of_the_mean_size": 10.2, "mean_absolute_difference_in_changes_between_members_as_percent_of_their_mean_size": 13.3}}}]}